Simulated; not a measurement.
{"material": "Fm-3m Co₂FeAl(110) on P-4m2 InGaP₂(100) [zincblende (110)]", "family": "metals on semiconductors and insulators", "design": {"substrate": "InGaP2", "film": "Co2FeAl", "fit": 1}, "method": "One abrupt interface between two stoichiometric slabs in vacuum, at 0 K, with the film strained to the substrate. Indices are on the axes of each space group's standard setting. Each crystal was relaxed beforehand in r²SCAN+rVV10 in VASP. The learned potential PET-MAD ranked its faces and endings, and with D3 chose the arrangement, and but for magnetic metals and some other magnets set the film's thinning and inner displacements and each slab's far face, which DFT holds as they are. r²SCAN+rVV10 in our DFT code (PAW, 480 eV, dipole correction) relaxed up to 6 Å on each side of the interface, and the same atoms of each slab alone, for up to three pairs of endings. The values are those of the pair with the highest work of separation less the cost of its two cuts, which is the potential's less what the bare slabs gain in DFT. Band edges are those of the unstrained bulk crystals in HSE06, plus any spin–orbit shift from r²SCAN in VASP, lined up by the atoms' potentials in each slab's middle, and followed to the interface along any field there.", "check_against_measurements": {"summary": "The barriers were compared with published measurements on 249 pairs, whatever face was measured and with a pair's two barriers related by its measured gap, and were 0.45 eV off for electrons and 0.53 for holes (root mean square), with the largest misses on wide gaps. Their differences between two substrates under one metal beat predicting none, though for electrons only narrowly without the gaps of over 5 eV, but those between two metals on one substrate didn't: they were 0.44 eV off against 0.38, though 70% of those measured at 0.2 eV or more had the right sign. The works were compared with those of 62 pairs, mostly from liquid drops on ceramics or glass and then raised by 28% (the median by which the solid metals' calculated surface energies exceed their liquids' measured surface tensions), and were 0.76 J/m² too high on average, most of all on nitrides, SiC and diamond, and their differences were worse than predicting none (1.04 against 0.54 J/m²). The dipole is unchecked. Where two metals' barriers were calculated to differ by 0.65 eV or more, the measured difference was typically a third of that, so a ranking of metals is the calculation's, and may not hold in real contacts. The 25 electron barriers that were calculated at 0.6 eV or less, with 1.5 eV or more for holes, were 0.5 eV too low on average. About a fifth of the library was added after this comparison: most of its magnets, ordered alloys and semimetals, every crystal of over 24 atoms, and those with Pr, Nd or a noble gas. Eleven electron barriers with those metals, seven of them Cr's, were then 0.77 eV off, or 0.43 without Cr on BN, which was 2.2 eV too low. Three more were stopped unfinished.", "properties": {"electron barrier": {"bar": "missed, with an error in a change of substrate of 0.63 eV, against a bar of 0.40 and 1.31 for predicting no change", "least_change_taken_as_resolved": "0.65 eV"}, "hole barrier": {"bar": "missed, with an error in a change of substrate of 0.80 eV, against a bar of 0.40 and 1.71 for predicting no change", "least_change_taken_as_resolved": "0.8 eV"}}, "failed": {"a barrier's change between two metals on one substrate": "an error of 0.44 eV, against a bar of 0.40 and 0.38 for predicting no change", "work of separation": "an error in a change of 1.04 J/m², against a bar of 0.45 and 0.54 for predicting no change"}}, "known_limit": "Against measurements of liquid metals on crystals with a gap, this method's works of separation did worse than predicting no change. They are those of ideal, clean faces, and can be many times the measured ones, above all on diamond, SiC and nitrides.", "warnings": ["Under this face, InGaP₂'s ordered cell has planes with unlike shares of In and Ga, where a random alloy's are alike. So its bare levels and the values belong to this ordering and ending, and needn't be the alloy's.", "InGaP₂ is a small ordered cell, which stands for a crystal whose mixed atoms are usually disordered. Its gap and band edges may differ from a random one's by a few tenths of an eV.", "Nothing tests how far the two crystals would react in time, or whether this interface could be grown. Other faces, endings or oxygen contents can give very different values."], "substrate": {"formula": "InGaP2", "space_group": "P-4m2", "lattice_lengths_A": [3.985, 3.985, 5.709], "face": "(100)", "cells_in_the_ending": 1, "outer_planes_before_relaxing": "GaP, InP at 2.0 Å", "on_the_relaxed_bare_face": "each element's outermost atom lies at a depth of 0.0 Å for P, 0.7 Å for Ga and 2.1 Å for In", "hse06_gap_eV": 1.78, "r2scan_rvv10_gap_without_spin_orbit_coupling_eV": 1.39, "spin_orbit_coupling_included": true, "bare_ionisation_energy_eV": 5.76, "bare_electron_affinity_eV": 3.98}, "film": {"formula": "Co2FeAl", "space_group": "Fm-3m", "lattice_lengths_A": [5.644, 5.644, 5.644], "face": "(110)", "cells_in_the_ending": 1, "outer_planes_before_relaxing": "Co₂FeAl, Co₂FeAl at 2.0 Å", "on_the_relaxed_bare_face": "each element's outermost atom lies at a depth of 0.0 Å for Al, 0.1 Å for Co and 0.1 Å for Fe", "note": "The lattice lengths are the unstrained crystal's, and the bare levels the strained film's.", "bare_work_function_eV": 4.85}, "fit": "1 cell of Co₂FeAl(110) on 1 of InGaP₂(100), with [1-10] along [010], in 22.7 Å² and 48 atoms; the film is strained by +1.2% and −0.1% in the plane and −0.6% along its normal", "values": {"electron_barrier_eV": 0.54, "hole_barrier_eV": 1.24, "work_of_separation_J_per_m2": 2.54, "shortest_distance_across_A": 2.16, "interface_dipole_eV": 0.33}, "standard_errors": {}, "definitions": {"electron_barrier_eV": "The substrate's conduction edge less the Fermi level.", "hole_barrier_eV": "The Fermi level less the substrate's valence edge.", "work_of_separation_J_per_m2": "The energy to part the interface into two relaxed slabs, with the film still strained.", "shortest_distance_across_A": "The shortest distance between an atom of the substrate and one of the film.", "interface_dipole_eV": "How far joining raises the film's levels against the substrate's, from where a common vacuum level puts them."}, "search": ["the learned potential PET-MAD, with D3's dispersion, relaxed 32 placings of 2 pairs of endings, and has a work of separation of 2.48 J/m² for this one", "InGaP₂ ends, before relaxing and in one cell of its face, in GaP, InP at 2.0 Å", "Co₂FeAl ends, before relaxing and in one cell of its face, in Co₂FeAl, Co₂FeAl at 2.0 Å", "InGaP₂'s indices are on its ordered cell's axes, and its (100) is the (110) face of its parent zincblende", "the potential has no spin, and was given Ni in place of Co and Cr in place of Fe", "in the search, ferromagnetic Co₂FeAl kept its bulk's structure throughout"], "other_endings": ["in the same DFT with InGaP₂ ending in InP, GaP at 2.0 Å, which ranks 0.13 J/m² behind: electron barrier 0.47 eV, hole barrier 1.31 eV, dipole +0.74 eV and work of separation 2.42 J/m², with a bare ionisation energy of 5.42 eV for InGaP₂ and Co–P nearest across (its joined cell's furthest atom, of P, moved 0.40 Å)"], "bonding": "shortest distance across 2.16 Å (Co–P, the film's atom first); contacts within 1.17 times their covalent radii and 0.7 Å of both atoms' shortest: Co–P 8.8 per nm² at 2.16–2.28 Å, Fe–Ga 4.4 per nm² at 2.51 Å, Al–Ga 4.4 per nm² at 2.55 Å, Fe–P 8.8 per nm² at 2.63–2.66 Å, Co–Ga 8.8 per nm² at 2.71–2.77 Å", "structure": {"cell_A": [[3.985, 0.0, 0.0], [0.0, 5.709, 0.0], [0.0, 0.0, 48.0]], "symbols": "In P Ga P In P Ga P In P Ga P In P Ga P In P Ga P In P Ga P Co Co Fe Al Co Co Fe Al Co Co Fe Al Co Co Fe Al Co Co Fe Al Co Co Fe Al", "substrate_atoms": 24, "positions_from_the_learned_potential_A": [[3.98, 5.31, 7.61], [1.99, 3.95, 7.04], [1.99, 2.84, 9.15], [0.0, 1.53, 9.18], [0.0, 5.7, 11.21], [1.99, 4.13, 11.18], [1.99, 2.85, 13.18], [0.0, 1.55, 13.18], [0.0, 0.0, 15.18], [1.99, 4.16, 15.18], [1.99, 2.85, 17.17], [0.0, 1.55, 17.17], [0.0, 0.0, 19.16], [1.99, 4.16, 19.16], [1.99, 2.85, 21.15], [0.0, 1.55, 21.15], [0.0, 0.0, 23.14], [1.99, 4.16, 23.14], [1.99, 2.84, 25.08], [0.0, 1.54, 25.17], [3.98, 0.03, 27.19], [1.98, 4.18, 27.05], [2.07, 2.96, 28.99], [3.96, 1.48, 29.31], [1.57, 3.1, 40.96], [1.57, 0.25, 40.96], [3.56, 4.53, 40.96], [3.56, 1.68, 40.96], [3.56, 0.25, 38.97], [3.56, 3.1, 38.97], [1.57, 1.68, 38.97], [1.57, 4.53, 38.97], [1.57, 3.1, 36.99], [1.57, 0.25, 36.99], [3.56, 4.53, 36.99], [3.56, 1.68, 36.99], [3.56, 0.25, 35.01], [3.56, 3.1, 35.01], [1.57, 1.68, 35.01], [1.57, 4.53, 35.01], [1.57, 3.1, 33.02], [1.57, 0.25, 33.02], [3.56, 4.53, 33.02], [3.56, 1.68, 33.02], [3.56, 0.25, 31.04], [3.56, 3.1, 31.04], [1.57, 1.68, 31.04], [1.57, 4.53, 31.04]], "relaxed_positions_A": [[3.98, 5.31, 7.61], [1.99, 3.95, 7.04], [1.99, 2.84, 9.15], [0.0, 1.53, 9.18], [0.0, 5.7, 11.21], [1.99, 4.13, 11.18], [1.99, 2.85, 13.18], [0.0, 1.55, 13.18], [0.0, 0.0, 15.18], [1.99, 4.16, 15.18], [1.99, 2.85, 17.17], [0.0, 1.55, 17.17], [0.0, 0.0, 19.16], [1.99, 4.16, 19.16], [1.99, 2.85, 21.15], [0.0, 1.55, 21.15], [0.0, 0.0, 23.14], [1.99, 4.16, 23.14], [1.98, 2.84, 25.11], [-0.01, 1.53, 25.16], [3.97, 0.01, 27.19], [1.98, 4.16, 27.08], [1.98, 2.96, 29.06], [3.96, 1.34, 29.35], [1.93, 2.96, 41.02], [1.93, 0.11, 41.02], [3.92, 4.39, 41.02], [3.92, 1.54, 41.02], [3.92, 0.11, 39.03], [3.92, 2.96, 39.03], [1.93, 1.54, 39.03], [1.93, 4.39, 39.03], [1.93, 2.96, 37.05], [1.93, 0.11, 37.05], [3.92, 4.39, 37.05], [3.92, 1.54, 37.05], [3.93, 0.11, 35.04], [3.93, 2.96, 35.05], [1.93, 1.54, 35.06], [1.93, 4.39, 35.06], [1.94, 2.97, 33.03], [1.94, 0.13, 33.08], [3.93, 4.37, 33.06], [3.93, 1.57, 33.07], [3.93, 0.14, 31.15], [3.94, 2.97, 30.94], [1.94, 1.47, 31.09], [1.94, 4.47, 31.11]], "largest_force_eV_per_A": 0.07}, "run_times": ["structure search with the learned potential PET-MAD and D3 (48 atoms): 122 s on 16 vCPUs (AMD EPYC).", "r²SCAN+rVV10 potentials and edges of a bulk crystal in our DFT code (4 atoms): 5 s on 16 vCPUs (AMD EPYC).", "HSE06 band edges of a bulk crystal in our DFT code (4 atoms): 8 s on 16 vCPUs (AMD EPYC).", "r²SCAN+rVV10 relaxation of a slab in our DFT code, 5 runs (24 to 48 atoms): 19 to 976 s each on 16 vCPUs (AMD EPYC, Intel Xeon).", "r²SCAN+rVV10 single point of a slab in our DFT code, 5 runs (24 to 48 atoms): 18 to 495 s each on 16 vCPUs (AMD EPYC, Intel Xeon)."]}